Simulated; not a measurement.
{"property": "how strain changes a point defect's energies", "host": "θ-Al2O3", "formula": "Al2O3", "defect": "F on a site of O", "symbol": "F_O", "method": "Plane-wave PAW DFT, in a supercell of 190 sites with one k-point away from Γ, Gaussian smearing of 0.01 eV and no symmetry, at 0 K and without vibrations, dispersion or spin–orbit coupling. Each charge starts from its own lowest site, structure and spin, which a search of many sites, rebonded shapes and random moves had found in r²SCAN and HSE06, without strain and with an older build. HSE06 relaxed the atoms to 0.005 eV/Å without strain, and to 0.01 at each strain of the series. DD-r²SCAN and r²SCAN each moved the atoms again, without strain. Each method has its own lattice and elastic constants, and its cutoff's middle is 510 eV in HSE06, 570 eV in DD-r²SCAN and 570 eV in r²SCAN. DD-r²SCAN is a dielectric-dependent global hybrid on r²SCAN, whose 33.2% of exact exchange is the inverse of r²SCAN's optical permittivity. Each relaxed cell was searched for lower electronic states. A strained one starts from the unstrained structure and magnetic order, so another form may come lower under strain. Dipoles come from the stress less the perfect supercell's, averaged over the defect's own symmetry. Charged formation energies have Kumagai and Oba's correction, with r²SCAN's static permittivity and its slope in the strain. Their dipoles take the band edge's own slope, in place of the program's estimated offset.", "known_error": "Against measurements, and as a share of their mean size, HSE06 missed the volumes of 12 dopants in Si, Ge, GaAs and diamond by 20% on average, the pressure shifts of 16 levels in Si, Ge, GaAs and InP by 19%, and the traceless dipoles of 6 defects in Si and diamond by 26%, with every clear sign right. Most of those levels' shifts are largely the band's own. No other host was checked, and so no oxide or nitride.", "definitions": "Strain and stress are positive in tension. The conventional cell's a lies along x and its b in the plane of x and y, and tensors are listed as xx, yy, zz, yz, xz and xy. The elastic dipole is minus the formation energy's slope in the strain, with the atoms' chemical potentials fixed. The relaxation volume is that energy's slope in the pressure, where 1 Å³ is 6.24 meV/GPa. It's the crystal's change of volume at a fixed number of sites. An atom's listed neighbours are only its nearest, and may leave out bonds that are over about a tenth longer. A charged defect's values depend on where its electrons go, and have the Fermi level tied to the valence band's top unless they name the conduction band. Where a strain splits either edge, dipoles and slopes take its mean, while the series takes the highest valence state and the lowest conduction one. Under biaxial strain the crystal is a film on the named plane with a free face, and under uniaxial stress a bar along the named direction with free sides, both by linear elasticity. The values hold only for the printed form and its copies under the host's symmetry. Any form on an unlike site or along an unlike bond wasn't strained, though it can lie close in energy and have slopes of the other sign.", "notes": ["At a biaxial strain of -2% in HSE06, the charge -1 may have changed its form, as an atom moved 0.41 Å."], "host_crystal": {"space_group": "C2/m", "a_b_c_Å": {"HSE06": [11.802, 2.908, 5.615], "DD-r²SCAN": [11.706, 2.886, 5.578], "r²SCAN": [11.809, 2.91, 5.621]}, "β_in_HSE06_degrees": 104.1, "volume_per_atom_Å3": {"HSE06": 9.35, "DD-r²SCAN": 9.14, "r²SCAN": 9.37}, "bulk_modulus_GPa": {"HSE06": 203, "DD-r²SCAN": 219, "r²SCAN": 203}, "elastic_constants_in_HSE06_GPa": {"C11": 295, "C12": 123, "C13": 148, "C15": -30, "C22": 427, "C23": 72, "C25": 16, "C33": 443, "C35": 16, "C44": 81, "C46": 23, "C55": 112, "C66": 132}, "band_gap_eV": {"HSE06": 6.6, "DD-r²SCAN": 8.9, "r²SCAN": 5.57}, "gap_under_pressure_meV_per_GPa": {"HSE06": 45.4, "DD-r²SCAN": 45.2, "r²SCAN": 44.9}, "dipole_to_add_per_unit_charge_for_the_conduction_band_in_HSE06_eV": [8.7, 9.1, 10.5, 0.0, -1.7, 0.0]}, "states": [{"charge": 1, "net_spin_μB": 0, "structure_in_HSE06": {"point_group_within_0.1_Å": "m", "in_words": "One F has 1 Al at 1.81 Å and 2 Al at 2.11 Å, and lies on a site of O, which in the perfect crystal has 3 neighbours at a mean 1.83 Å.", "nearest_atoms_Å": ["F 0.00 0.00 0.00", "Al 0.45 0.00 1.75", "Al 0.36 -1.57 -1.36", "Al 0.36 1.57 -1.36"]}, "Bader_charges_and_volumes_in_HSE06": "F -0.94 e and 12.1 Å³; the perfect host's Al +2.58 e and 3.3 Å³; the perfect host's O -1.72 e and 13.4 Å³", "elastic_dipole_eV": {"HSE06": [0.4, 3.4, 2.6, 0.0, 0.8, 0.0], "DD-r²SCAN": [0.3, 3.3, 2.3, 0.0, 0.8, 0.0], "r²SCAN": [0.1, 3.1, 2.4, 0.0, 0.6, 0.0]}, "relaxation_volume_Å3": {"HSE06": 1.5, "DD-r²SCAN": 1.3, "r²SCAN": 1.3}, "relaxation_volume_with_the_Fermi_level_at_the_conduction_band_Å3": {"HSE06": 8.8, "DD-r²SCAN": 8.5, "r²SCAN": 8.5}, "slopes_of_the_formation_energy": {"meV_per_%_of_biaxial_strain": {"(0 0 1)": {"HSE06": -26, "DD-r²SCAN": -26, "r²SCAN": -21}}, "meV_per_%_of_strain_under_uniaxial_stress": {"[1 0 0]": {"HSE06": 10, "DD-r²SCAN": 9, "r²SCAN": 12}}}}, {"charge": -1, "net_spin_μB": 0, "structure_in_HSE06": {"point_group_within_0.1_Å": "1", "in_words": "One F lies between the sites, with 2 Al at 1.83 to 1.87 Å. A site of O, which in the perfect crystal has 3 neighbours at a mean 1.83 Å, is empty, with 1 Al at 1.53 Å, 1 Al at 1.79 Å and 1 Al at 2.02 Å from its middle.", "nearest_atoms_Å": ["F -0.28 -0.48 0.17", "Al 0.66 0.62 1.30", "Al 0.61 2.00 -1.06", "Al 0.57 -1.13 -1.36"]}, "elastic_dipole_eV": {"HSE06": [7.4, 16.1, 1.1, 4.1, -1.7, 3.9], "DD-r²SCAN": [7.9, 16.7, 0.7, 4.2, -2.0, 4.0], "r²SCAN": [7.8, 16.1, 0.9, 4.0, -1.7, 4.0]}, "relaxation_volume_Å3": {"HSE06": 6.6, "DD-r²SCAN": 6.3, "r²SCAN": 6.7}, "relaxation_volume_with_the_Fermi_level_at_the_conduction_band_Å3": {"HSE06": -0.7, "DD-r²SCAN": -0.9, "r²SCAN": -0.5}, "slopes_of_the_formation_energy": {"meV_per_%_of_biaxial_strain": {"(0 0 1)": {"HSE06": -226, "DD-r²SCAN": -239, "r²SCAN": -232}}, "meV_per_%_of_strain_under_uniaxial_stress": {"[1 0 0]": {"HSE06": -25, "DD-r²SCAN": -29, "r²SCAN": -30}}}}], "levels": [{"transition": "(+1/-1)", "above_the_valence_band_eV": {"HSE06": 6.09, "DD-r²SCAN": 7.48, "r²SCAN": 5.29}, "growth_of_its_distance_from_the_valence_band_meV_per_GPa": {"HSE06": 16, "DD-r²SCAN": 16, "r²SCAN": 17}, "growth_of_its_distance_from_the_conduction_band_meV_per_GPa": {"HSE06": 30, "DD-r²SCAN": 30, "r²SCAN": 28}}], "agreement_of_the_methods": "Each of the defect's volumes and slopes has 3 methods. Of the 10 that aren't close to zero, they agree on every sign, and their range is a median 11% of the largest size. They agree on the order of the charges' volumes.", "series_in_HSE06": {"hydrostatic_pressure": {"volume_change_%": [-1.5, 0.0, 1.5], "pressure_GPa": [3.14, 0.0, -2.96], "band_gap_eV": [6.74, 6.601, 6.464], "charge_+1": {"change_in_formation_energy_meV": [28, 0, -30], "the_same_at_the_conduction_band_meV": [168, 0, -167], "mean_distance_from_F_to_its_1_nearest_Al_Å": [1.804, 1.808, 1.812]}, "charge_-1": {"change_in_formation_energy_meV": [124, 0, -125], "mean_distance_from_F_to_its_2_nearest_Al_Å": [1.849, 1.852, 1.856]}, "(+1/-1)_above_the_valence_band_eV": [6.141, 6.093, 6.046]}, "biaxial_strain_on_(0 0 1)": {"strain_%": [-2.0, -1.0, 0.0, 1.0, 2.0], "stress_GPa": [-8.42, -4.26, 0.0, 4.25, 8.42], "volume_change_per_unit_strain": 1.5, "band_gap_eV": [6.832, 6.719, 6.601, 6.475, 6.341], "rise_of_the_valence_top_beyond_its_mean_slope_meV": [-4, 0, 0, 0, -1], "charge_+1": {"change_in_formation_energy_meV": [44, 25, 0, -29, -59], "the_same_at_the_conduction_band_meV": [276, 144, 0, -154, -319], "mean_distance_from_F_to_its_1_nearest_Al_Å": [1.812, 1.81, 1.808, 1.806, 1.803]}, "charge_-1": {"change_in_formation_energy_meV": [402, 220, 0, -228, -460], "mean_distance_from_F_to_its_2_nearest_Al_Å": [1.982, 1.874, 1.852, 1.845, 1.84]}, "(+1/-1)_above_the_valence_band_eV": [6.272, 6.191, 6.093, 5.994, 5.893]}, "uniaxial_stress_along_[1 0 0]": {"strain_%": [-1.0, 0.0, 1.0], "stress_GPa": [-2.06, 0.0, 2.1], "volume_change_per_unit_strain": 0.44, "band_gap_eV": [6.627, 6.601, 6.574], "charge_+1": {"change_in_formation_energy_meV": [-11, 0, 8], "the_same_at_the_conduction_band_meV": [16, 0, -18], "mean_distance_from_F_to_its_1_nearest_Al_Å": [1.805, 1.808, 1.811]}, "charge_-1": {"change_in_formation_energy_meV": [22, 0, -27], "mean_distance_from_F_to_its_2_nearest_Al_Å": [1.864, 1.852, 1.849]}, "(+1/-1)_above_the_valence_band_eV": [6.11, 6.093, 6.076]}}, "run_times": ["HSE06 relaxation and search for lower states of the perfect supercell, in the DFT code (190 atoms): 25 s on one H200.", "HSE06 relaxation and search for lower states, in the DFT code, 2 runs (190 atoms): 27 to 31 s each on one H200.", "HSE06 relaxations and searches for lower states under strain of the perfect supercell, in the DFT code, 3 runs (190 atoms): 43 to 73 s each on one H200.", "HSE06 relaxations and searches for lower states under strain, in the DFT code, 2 runs (190 atoms): 139 to 197 s each on one H200.", "DD-r²SCAN relaxation and search for lower states of the perfect supercell, in the DFT code (190 atoms): 34 s on one H200.", "DD-r²SCAN relaxation and search for lower states, in the DFT code, 2 runs (190 atoms): 33 to 45 s each on one H200.", "r²SCAN relaxation and search for lower states of the perfect supercell, in the DFT code (190 atoms): 121 s on 8 vCPUs (AMD EPYC).", "r²SCAN relaxation and search for lower states, in the DFT code, 2 runs (190 atoms): 125 to 196 s each on 8 vCPUs (AMD EPYC)."]}